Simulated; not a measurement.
{"formula": "Ge2SiSe4", "space_group": "P2_1/c", "property": "infrared spectrum", "method": {"name": "r²SCAN+rVV10, from the harmonic vibrations at Γ and the Born charges, with the response to a field in r²SCAN", "program": "dft", "known_error": "In our tests of r²SCAN on 200 measured infrared and Raman lines of 41 crystals, half of the frequencies were within 1.6% and nine in ten within 7%, soft ones worst, but no intensity was compared with a measurement."}, "notes": ["By symmetry, the optical modes are 21Ag + 21Bg, seen in Raman spectra alone; and 20Au + 19Bu, seen in infrared spectra alone.", "Only a few kinds of bond are examined in naming a mode's motion, so it may also stretch others.", "The lines are at their harmonic, transverse frequencies. Stability away from Γ wasn't calculated. Intensities are areas, averaged over directions and for a mole of the formula as it's written. A relative one has the largest as 100, and is null where symmetry forbids the line. Brackets give the direction of the field that is absorbed. Only the main shares of the kinetic energy are given.", "The remaining notes are on the crystal's structure and ground state.", "The gap in r²SCAN+rVV10 is typically 20 to 30% too narrow, by our tests."], "caution": "Some of these results are doubtful; see the notes after them.", "structure": {"cell": {"a": 7.988, "b": 7.311, "c": 12.986, "beta": 107.87}, "sites": [["Ge", "4e", 0.0508, 0.093, 0.352], ["Ge", "4e", 0.4347, 0.6051, 0.1228], ["Si", "4e", 0.3034, 0.7507, 0.8537], ["Se", "4e", 0.1194, 0.7099, 0.9573], ["Se", "4e", 0.237, 0.5181, 0.7322], ["Se", "4e", 0.2553, 0.4756, 0.2669], ["Se", "4e", 0.4093, 0.2198, 0.5456]], "relaxed_in": "r²SCAN+rVV10", "starting_structure": "a guess, made by putting other elements into another crystal's structure, and relaxing or resizing it with learned potentials"}, "values": {"infrared_active_lines": 39, "strongest_line_cm-1": 86, "its_intensity_km_per_mol": 366, "total_intensity_km_per_mol": 2069, "highest_polar_longitudinal_frequency_cm-1": 449, "lines": [{"frequency_cm-1": 37, "symmetry": "Ag", "relative_intensity": null, "raman_active": true, "kinetic_energy": "Se 57%, Ge 37%", "motion": "shifts SiSe₄ groups"}, {"frequency_cm-1": 43, "symmetry": "Au (∥ b)", "relative_intensity": 0, "raman_active": false, "kinetic_energy": "Ge 57%, Se 41%"}, {"frequency_cm-1": 44, "symmetry": "Bg", "relative_intensity": null, "raman_active": true, "kinetic_energy": "Ge 60%, Se 39%"}, {"frequency_cm-1": 48, "symmetry": "Ag", "relative_intensity": null, "raman_active": true, "kinetic_energy": "Ge 55%, Se 45%"}, {"frequency_cm-1": 53, "symmetry": "Au (∥ b)", "relative_intensity": 0, "raman_active": false, "kinetic_energy": "Se 72%, Ge 27%", "motion": "turns SiSe₄ groups"}, {"frequency_cm-1": 54, "symmetry": "Bu (⊥ b)", "relative_intensity": 2, "raman_active": false, "kinetic_energy": "Se 65%, Ge 29%", "motion": "shifts SiSe₄ groups"}, {"frequency_cm-1": 56, "symmetry": "Bg", "relative_intensity": null, "raman_active": true, "kinetic_energy": "Se 68%, Ge 28%"}, {"frequency_cm-1": 56, "symmetry": "Bg", "relative_intensity": null, "raman_active": true, "kinetic_energy": "Se 84%"}, {"frequency_cm-1": 58, "symmetry": "Bu (⊥ b)", "relative_intensity": 21, "raman_active": false, "kinetic_energy": "Se 67%, Ge 32%", "motion": "turns SiSe₄ groups"}, {"frequency_cm-1": 59, "symmetry": "Ag", "relative_intensity": null, "raman_active": true, "kinetic_energy": "Se 61%, Ge 38%"}, {"frequency_cm-1": 64, "symmetry": "Au (∥ b)", "relative_intensity": 0, "raman_active": false, "kinetic_energy": "Ge 50%, Se 49%", "motion": "stretches Ge–Se"}, {"frequency_cm-1": 64, "symmetry": "Ag", "relative_intensity": null, "raman_active": true, "kinetic_energy": "Ge 55%, Se 38%", "motion": "stretches Ge–Se"}, {"frequency_cm-1": 66, "symmetry": "Bg", "relative_intensity": null, "raman_active": true, "kinetic_energy": "Se 56%, Ge 38%"}, {"frequency_cm-1": 69, "symmetry": "Au (∥ b)", "relative_intensity": 0, "raman_active": false, "kinetic_energy": "Se 56%, Ge 40%"}, {"frequency_cm-1": 70, "symmetry": "Bu (⊥ b)", "relative_intensity": 23, "raman_active": false, "kinetic_energy": "Ge 55%, Se 44%"}, {"frequency_cm-1": 71, "symmetry": "Ag", "relative_intensity": null, "raman_active": true, "kinetic_energy": "Se 78%, Ge 20%", "motion": "turns SiSe₄ groups"}, {"frequency_cm-1": 75, "symmetry": "Bg", "relative_intensity": null, "raman_active": true, "kinetic_energy": "Se 53%, Ge 43%"}, {"frequency_cm-1": 75, "symmetry": "Au (∥ b)", "relative_intensity": 0, "raman_active": false, "kinetic_energy": "Se 69%, Ge 29%"}, {"frequency_cm-1": 77, "symmetry": "Bu (⊥ b)", "relative_intensity": 26, "raman_active": false, "kinetic_energy": "Ge 64%, Se 35%"}, {"frequency_cm-1": 77, "symmetry": "Ag", "relative_intensity": null, "raman_active": true, "kinetic_energy": "Se 55%, Ge 41%", "motion": "stretches Ge–Se"}, {"frequency_cm-1": 81, "symmetry": "Bg", "relative_intensity": null, "raman_active": true, "kinetic_energy": "Se 57%, Ge 40%", "motion": "stretches Ge–Se"}, {"frequency_cm-1": 85, "symmetry": "Bg", "relative_intensity": null, "raman_active": true, "kinetic_energy": "Ge 74%, Se 25%", "motion": "stretches Ge–Se"}, {"frequency_cm-1": 86, "symmetry": "Ag", "relative_intensity": null, "raman_active": true, "kinetic_energy": "Ge 63%, Se 36%", "motion": "stretches Ge–Se"}, {"frequency_cm-1": 86, "symmetry": "Bu (⊥ b)", "relative_intensity": 100, "raman_active": false, "kinetic_energy": "Ge 69%, Se 28%", "motion": "stretches Ge–Se"}, {"frequency_cm-1": 87, "symmetry": "Au (∥ b)", "relative_intensity": 2, "raman_active": false, "kinetic_energy": "Ge 51%, Se 44%"}, {"frequency_cm-1": 94, "symmetry": "Bg", "relative_intensity": null, "raman_active": true, "kinetic_energy": "Se 75%, Ge 22%"}, {"frequency_cm-1": 97, "symmetry": "Bu (⊥ b)", "relative_intensity": 25, "raman_active": false, "kinetic_energy": "Se 70%, Ge 29%"}, {"frequency_cm-1": 99, "symmetry": "Ag", "relative_intensity": null, "raman_active": true, "kinetic_energy": "Se 65%, Ge 34%"}, {"frequency_cm-1": 99, "symmetry": "Au (∥ b)", "relative_intensity": 0, "raman_active": false, "kinetic_energy": "Se 77%, Ge 16%"}, {"frequency_cm-1": 102, "symmetry": "Bu (⊥ b)", "relative_intensity": 5, "raman_active": false, "kinetic_energy": "Se 94%", "motion": "turns SiSe₄ groups"}, {"frequency_cm-1": 106, "symmetry": "Bg", "relative_intensity": null, "raman_active": true, "kinetic_energy": "Se 93%"}, {"frequency_cm-1": 108, "symmetry": "Ag", "relative_intensity": null, "raman_active": true, "kinetic_energy": "Se 86%", "motion": "shifts SiSe₄ groups"}, {"frequency_cm-1": 109, "symmetry": "Bg", "relative_intensity": null, "raman_active": true, "kinetic_energy": "Se 69%, Ge 28%"}, {"frequency_cm-1": 115, "symmetry": "Au (∥ b)", "relative_intensity": 0, "raman_active": false, "kinetic_energy": "Se 97%", "motion": "bends SiSe₄ groups"}, {"frequency_cm-1": 121, "symmetry": "Ag", "relative_intensity": null, "raman_active": true, "kinetic_energy": "Se 88%"}, {"frequency_cm-1": 122, "symmetry": "Bu (⊥ b)", "relative_intensity": 0, "raman_active": false, "kinetic_energy": "Se 95%", "motion": "bends SiSe₄ groups"}, {"frequency_cm-1": 123, "symmetry": "Au (∥ b)", "relative_intensity": 0, "raman_active": false, "kinetic_energy": "Ge 56%, Se 40%", "motion": "stretches Ge–Se"}, {"frequency_cm-1": 125, "symmetry": "Ag", "relative_intensity": null, "raman_active": true, "kinetic_energy": "Se 75%, Ge 17%", "motion": "bends SiSe₄ groups"}, {"frequency_cm-1": 127, "symmetry": "Bu (⊥ b)", "relative_intensity": 2, "raman_active": false, "kinetic_energy": "Se 75%, Ge 16%", "motion": "bends SiSe₄ groups"}, {"frequency_cm-1": 128, "symmetry": "Au (∥ b)", "relative_intensity": 2, "raman_active": false, "kinetic_energy": "Se 81%", "motion": "bends SiSe₄ groups"}, {"frequency_cm-1": 131, "symmetry": "Bg", "relative_intensity": null, "raman_active": true, "kinetic_energy": "Se 73%, Ge 21%", "motion": "bends SiSe₄ groups"}, {"frequency_cm-1": 140, "symmetry": "Au (∥ b)", "relative_intensity": 0, "raman_active": false, "kinetic_energy": "Se 85%", "motion": "bends SiSe₄ groups"}, {"frequency_cm-1": 141, "symmetry": "Ag", "relative_intensity": null, "raman_active": true, "kinetic_energy": "Se 75%, Ge 18%", "motion": "bends SiSe₄ groups"}, {"frequency_cm-1": 142, "symmetry": "Bg", "relative_intensity": null, "raman_active": true, "kinetic_energy": "Se 77%, Ge 17%", "motion": "bends SiSe₄ groups"}, {"frequency_cm-1": 144, "symmetry": "Bu (⊥ b)", "relative_intensity": 5, "raman_active": false, "kinetic_energy": "Se 81%", "motion": "bends SiSe₄ groups"}, {"frequency_cm-1": 147, "symmetry": "Bu (⊥ b)", "relative_intensity": 0, "raman_active": false, "kinetic_energy": "Se 81%", "motion": "bends SiSe₄ groups"}, {"frequency_cm-1": 149, "symmetry": "Ag", "relative_intensity": null, "raman_active": true, "kinetic_energy": "Se 82%", "motion": "bends SiSe₄ groups"}, {"frequency_cm-1": 151, "symmetry": "Bg", "relative_intensity": null, "raman_active": true, "kinetic_energy": "Se 84%", "motion": "bends SiSe₄ groups"}, {"frequency_cm-1": 151, "symmetry": "Au (∥ b)", "relative_intensity": 2, "raman_active": false, "kinetic_energy": "Se 79%", "motion": "bends SiSe₄ groups"}, {"frequency_cm-1": 161, "symmetry": "Ag", "relative_intensity": null, "raman_active": true, "kinetic_energy": "Se 53%, Ge 46%", "motion": "stretches Ge–Se"}, {"frequency_cm-1": 162, "symmetry": "Au (∥ b)", "relative_intensity": 11, "raman_active": false, "kinetic_energy": "Se 51%, Ge 49%", "motion": "stretches Ge–Se"}, {"frequency_cm-1": 171, "symmetry": "Bu (⊥ b)", "relative_intensity": 46, "raman_active": false, "kinetic_energy": "Ge 60%, Se 38%", "motion": "stretches Ge–Se"}, {"frequency_cm-1": 175, "symmetry": "Bg", "relative_intensity": null, "raman_active": true, "kinetic_energy": "Se 50%, Ge 48%", "motion": "stretches Ge–Se"}, {"frequency_cm-1": 180, "symmetry": "Ag", "relative_intensity": null, "raman_active": true, "kinetic_energy": "Ge 51%, Se 48%", "motion": "stretches Ge–Se"}, {"frequency_cm-1": 180, "symmetry": "Bu (⊥ b)", "relative_intensity": 27, "raman_active": false, "kinetic_energy": "Se 52%, Ge 47%", "motion": "stretches Ge–Se"}, {"frequency_cm-1": 183, "symmetry": "Au (∥ b)", "relative_intensity": 2, "raman_active": false, "kinetic_energy": "Ge 51%, Se 48%", "motion": "stretches Ge–Se"}, {"frequency_cm-1": 190, "symmetry": "Bg", "relative_intensity": null, "raman_active": true, "kinetic_energy": "Se 52%, Ge 47%", "motion": "stretches Ge–Se"}, {"frequency_cm-1": 192, "symmetry": "Ag", "relative_intensity": null, "raman_active": true, "kinetic_energy": "Se 52%, Ge 47%", "motion": "stretches Ge–Se"}, {"frequency_cm-1": 195, "symmetry": "Au (∥ b)", "relative_intensity": 1, "raman_active": false, "kinetic_energy": "Se 52%, Ge 47%", "motion": "stretches Ge–Se"}, {"frequency_cm-1": 198, "symmetry": "Ag", "relative_intensity": null, "raman_active": true, "kinetic_energy": "Se 57%, Ge 42%", "motion": "stretches Ge–Se"}, {"frequency_cm-1": 198, "symmetry": "Bg", "relative_intensity": null, "raman_active": true, "kinetic_energy": "Ge 52%, Se 48%", "motion": "stretches Ge–Se"}, {"frequency_cm-1": 199, "symmetry": "Bu (⊥ b)", "relative_intensity": 11, "raman_active": false, "kinetic_energy": "Se 52%, Ge 47%", "motion": "stretches Ge–Se"}, {"frequency_cm-1": 204, "symmetry": "Bg", "relative_intensity": null, "raman_active": true, "kinetic_energy": "Se 51%, Ge 48%", "motion": "stretches Ge–Se"}, {"frequency_cm-1": 205, "symmetry": "Bu (⊥ b)", "relative_intensity": 0, "raman_active": false, "kinetic_energy": "Ge 53%, Se 47%", "motion": "stretches Ge–Se"}, {"frequency_cm-1": 208, "symmetry": "Au (∥ b)", "relative_intensity": 20, "raman_active": false, "kinetic_energy": "Se 51%, Ge 49%", "motion": "stretches Ge–Se"}, {"frequency_cm-1": 224, "symmetry": "Bg", "relative_intensity": null, "raman_active": true, "kinetic_energy": "Se 97%", "motion": "stretches Si–Se symmetrically"}, {"frequency_cm-1": 224, "symmetry": "Bu (⊥ b)", "relative_intensity": 2, "raman_active": false, "kinetic_energy": "Se 98%", "motion": "stretches Si–Se symmetrically"}, {"frequency_cm-1": 226, "symmetry": "Ag", "relative_intensity": null, "raman_active": true, "kinetic_energy": "Se 96%", "motion": "stretches Si–Se symmetrically"}, {"frequency_cm-1": 227, "symmetry": "Au (∥ b)", "relative_intensity": 2, "raman_active": false, "kinetic_energy": "Se 92%", "motion": "stretches Si–Se symmetrically"}, {"frequency_cm-1": 403, "symmetry": "Ag", "relative_intensity": null, "raman_active": true, "kinetic_energy": "Si 81%, Se 18%", "motion": "stretches Si–Se antisymmetrically"}, {"frequency_cm-1": 406, "symmetry": "Au (∥ b)", "relative_intensity": 2, "raman_active": false, "kinetic_energy": "Si 82%, Se 17%", "motion": "stretches Si–Se antisymmetrically"}, {"frequency_cm-1": 407, "symmetry": "Bg", "relative_intensity": null, "raman_active": true, "kinetic_energy": "Si 80%, Se 18%", "motion": "stretches Si–Se antisymmetrically"}, {"frequency_cm-1": 409, "symmetry": "Bu (⊥ b)", "relative_intensity": 39, "raman_active": false, "kinetic_energy": "Si 82%, Se 17%", "motion": "stretches Si–Se antisymmetrically"}, {"frequency_cm-1": 425, "symmetry": "Bu (⊥ b)", "relative_intensity": 58, "raman_active": false, "kinetic_energy": "Si 81%, Se 17%", "motion": "stretches Si–Se antisymmetrically"}, {"frequency_cm-1": 425, "symmetry": "Au (∥ b)", "relative_intensity": 2, "raman_active": false, "kinetic_energy": "Si 81%, Se 18%", "motion": "stretches Si–Se antisymmetrically"}, {"frequency_cm-1": 426, "symmetry": "Ag", "relative_intensity": null, "raman_active": true, "kinetic_energy": "Si 82%, Se 16%", "motion": "stretches Si–Se antisymmetrically"}, {"frequency_cm-1": 429, "symmetry": "Bg", "relative_intensity": null, "raman_active": true, "kinetic_energy": "Si 82%, Se 17%", "motion": "stretches Si–Se antisymmetrically"}, {"frequency_cm-1": 432, "symmetry": "Au (∥ b)", "relative_intensity": 89, "raman_active": false, "kinetic_energy": "Si 83%, Se 16%", "motion": "stretches Si–Se antisymmetrically"}, {"frequency_cm-1": 432, "symmetry": "Ag", "relative_intensity": null, "raman_active": true, "kinetic_energy": "Si 82%, Se 17%", "motion": "stretches Si–Se antisymmetrically"}, {"frequency_cm-1": 437, "symmetry": "Bu (⊥ b)", "relative_intensity": 33, "raman_active": false, "kinetic_energy": "Si 82%, Se 16%", "motion": "stretches Si–Se antisymmetrically"}, {"frequency_cm-1": 444, "symmetry": "Bg", "relative_intensity": null, "raman_active": true, "kinetic_energy": "Si 84%, Se 16%", "motion": "stretches Si–Se antisymmetrically"}]}, "ground_state": {"method": "r²SCAN+rVV10", "program": "dft", "energy_above_hull_meV_per_atom": 36, "magnetic_order": "none"}, "notes_on_the_results": {"notes": ["The second strongest line, at 432 cm⁻¹, is 89% as strong as the strongest, so a small error could make them change places.", "The Born charges, as means over directions and each element's atoms, are 2.63 for Ge, 2.25 for Si and −1.88 for Se. A line's dipole needn't follow from the mean Born charges, since their principal values run from 0.80 to 4.23 for Ge, from 0.65 to 4.19 for Si and from −2.90 to −0.84 for Se."]}, "run_times": {"this_property": ["r²SCAN+rVV10 finite-difference Γ-point phonons with their ground state (28 atoms, 24 k-points): 11 min on 16 vCPUs (AMD EPYC).", "r²SCAN DFPT permittivity and Born charges with their ground state (28 atoms, 24 k-points, further k-points of its own for the field's response): 2.0 min on 16 vCPUs (AMD EPYC).", "Together these used 3.6 vCPU-hours."]}}